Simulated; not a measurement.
{"film": "amorphous In–Ga–Zn oxide (In:Ga:Zn = 1:1:4)", "defect": "an oxygen vacancy", "series": "Oxygen vacancies in amorphous In–Ga–Zn oxide (In:Ga:Zn = 1:1:4), from site to site", "method": "Plane-wave PAW DFT in our DFT code, at the one k-point (¼, ¼, ¼) and at the film's own fixed lattice. r²SCAN found the structures, with the middle of a smooth cutoff at 330 eV in the searches and then at 540 eV. HSE06, DD-PBE0 and HISS are single points at those structures, at 510 eV. DD-PBE0 has 1/ε∞ = 0.272 of exact exchange, by the film's calculated ε∞, and HISS is a double range-separated hybrid. An even number of electrons was relaxed without spin, and then tested for a lower magnetic state in r²SCAN, but in the hybrids only at saddles with a narrow gap. \"HSE06, relaxed\" is no single point, but has each structure converged again in HSE06. At each charge DFT relaxed starting structures about the site, and for a full shell that stayed there a learned potential proposed more. The lowest form at the site was taken, which needn't be the lowest in the cell. Where hops were searched, it then settled, step by step, into any lower minimum that it reaches with its electrons kept, either over less than 0.2 eV or, if that minimum is no hop away, by a way no higher than its lowest hop. Values are for the settled form unless they say otherwise. A vacancy lies at that O site of the perfect film which is left over when all O are matched to those by the least movement, so it can move while trapped electrons stay on some of the same metals. An ionised one often settles at another site, and its main level then includes that move. Annealing, which wasn't done, would let an ionised one find lower sites and the glass close up further about it, and so raise its levels. A hop moves an O or H by over 1.5 Å to another site, or changes what an H is bonded to. It keeps any trapped electrons at every minimum and saddle on its way, and in r²SCAN has a barrier back of at least 0.15 eV. Its barrier is r²SCAN's highest saddle over the start, with no zero-point energy or correction for images. Where it has several, those within 0.1 eV of that one were tested too, and some lower ones, as where its prefactor is large. Its rate adds the waiting time over any of them that lengthens the wait by a quarter or more in some method. An untested one may still be the slowest. A rate is along that one way, and counts no time in any minimum but the start. A hop's end may fall further. A single hop may be undone, so these aren't the activation energies of diffusion. Climbing-image nudged elastic bands (NEBs) ran towards the likeliest neighbouring minima. A saddle was sought at each hump, and any that converged was relaxed down both sides, until saddles, or NEBs with no hump, joined the two ends, or a few rounds had run. The lowest hops found are given, with each sort of end in turn. Rates are from harmonic transition-state theory with quantum modes and no thermal expansion, times Skodje and Truhlar's tunnelling factor for a parabolic barrier. A prefactor is one saddle's rate divided by exp(−barrier/kT), so it includes the zero-point energy, which the barrier leaves out. Every method's rate has r²SCAN's prefactor, in which any other mode within 15 cm⁻¹ of zero counts as 15. The modes are the whole cell's, at the lower cutoff. Structures and charges are r²SCAN's. In, Ga and Zn count as bonded to O within 2.65, 2.35 and 2.5 Å, and to H within 2.45, 2.2 and 2.25. A bond to O is broken or made if it passes that by 0.15 Å on both sides. Coordinates are in Å from the O, the vacant site, the H or the middle of two H.", "film's_making": "The film is modelled by 6 cubic, periodic and stoichiometric cells of 156 atoms, with no surface and no hydrogen of their own. A learned potential cooled each from a melt, at 10 K/ps from 1,900 to 700 K, at no pressure. 2 more of this film's cells were dropped for beginning to crystallise. r²SCAN relaxed the cells to zero pressure, though a cube keeps a shear stress of about 1 GPa, and aged them: it put a vacancy (neutral, and +2) or a proton at each O, or a hydride beside each metal atom, relaxed, undid that and relaxed again, and kept any form that was over 0.04 eV lower with no O–O or metal–metal bond. A wider search can still find lower ones. A sputtered or ALD film isn't made so, and its structure may differ.", "known_errors": "At 34 sites r²SCAN's search was repeated with twice the effort and another seed. Of their 50 lowest barriers, 37 stayed within 0.05 eV. The rest moved by a median of 24%, and three several-fold, mostly as the defect began in another form. At the full cutoff and with opposite finite differences, 12 hops' r²SCAN prefactors moved by 0.08 of a decade (root mean square; 20%), but the harmonic approximation itself wasn't tested. Converged again in cells eight times as large, in r²SCAN at the lower cutoff, 61 barriers moved by 0.10 eV (root mean square; 12% of their mean), and most where the defect rearranges the film widely. Nine more had saddles whose filled level lay over r²SCAN's conduction edge or within 0.3 eV of it, and at least four of those ionised. Even with their electrons kept at the defect, the nine fell by 25% on average (17% in HSE06 at those structures), and two by over 75%. At the same structures, 31 r²SCAN barriers differed in VASP by 0.05 eV (root mean square; 6%). Against the RPA at the same structures, 36 barriers of defects with H were on average 12% lower in r²SCAN, and 7 to 8% in HSE06 and DD-PBE0, while HISS's scattered by 12%. For 24 of bare vacancies, the root mean square difference was 5% in HSE06 and DD-PBE0, 10% in r²SCAN and 14% in HISS. ", "lab_check": "We found no measured barrier or rate that is known to be this defect's, so these values are unchecked. Models of films' anneals and transistors' drift that were built on like calculations have missed their tests against measurements.", "cell": {"atoms": "In12 Ga12 Zn48 O84", "side_Å": 12.55, "film's_density_g/cm³": 5.7}, "site": "cell 5, site 97 (GaZn2), an O that was chosen at random, apart from its cell's others", "charges": [{"charge": "+2", "start": {"vacant_O_site_in_the_perfect_film": {"its_metals_(and_how_many_O_each_has)": "Ga at 1.83 Å (4 O), Zn at 1.94 Å (4 O), Zn at 1.96 Å (4 O)", "Bader_charge_e": -1.3, "electron's_potential_energy_over_the_mean_at_O_eV": 0.04}}, "search": "13 relaxations at neighbouring places, 28 NEBs and 29 saddles", "hops": [{"hop": "the vacancy moves", "saddles_on_the_way": 1, "film's_change": {"furthest_move": "O by 1.89 Å", "move_over_0.5_Å": "1 O and 2 Zn", "bonds_broken": "1 In–O and 1 Zn–O", "bonds_made": "3 Zn–O"}, "saddle": {"its_unstable_mode_moves_most": "O", "moving_O's_metals": "Zn at 1.92 Å (4 O), Zn at 1.93 Å (4 O), Zn at 2.35 Å (5 O)", "atoms_within_3.5_Å_of_the_moving_O_xyz": "O 0.00 0.00 0.00; Zn -0.08 1.92 -0.07; Zn -0.47 -0.87 -1.66; Zn -0.13 0.10 2.34; Zn 2.41 -1.22 0.40; In -2.55 -0.62 0.85; O -1.02 -1.81 1.84; O 0.52 1.92 1.95; O -1.88 -1.98 -0.69; O 1.65 2.70 -0.65; O -1.37 0.45 -3.00; O -1.00 2.80 -1.51; Zn -2.45 1.48 -1.72; Zn 2.26 2.16 1.22; O 3.29 0.52 0.83", "imaginary_wavenumber_cm⁻¹": 145}, "end": {"metals_about_the_emptied_site": "InZn3"}, "end_over_the_start_eV": {"r²SCAN": 0.11, "HSE06": 0.12, "DD-PBE0": 0.15, "HISS": 0.28, "HSE06, relaxed": 0.12}, "barrier_eV": {"r²SCAN": 0.53, "HSE06": 0.56, "DD-PBE0": 0.59, "HISS": 0.7, "HSE06, relaxed": 0.56}, "barrier's_range_across_methods": {"eV": 0.17, "percent_of_their_mean": 29}, "zero-point_change_eV": -0.05, "rates": {"100 °C": {"prefactor_THz": 80.0, "log10_of_the_rate_per_second": {"r²SCAN": 6.7, "HSE06": 6.3, "DD-PBE0": 5.9, "HISS": 4.4, "HSE06, relaxed": 6.3}, "range_in_decades": 2.3}, "250 °C": {"prefactor_THz": 69.0, "log10_of_the_rate_per_second": {"r²SCAN": 8.7, "HSE06": 8.4, "DD-PBE0": 8.2, "HISS": 7.1, "HSE06, relaxed": 8.4}, "range_in_decades": 1.6}, "400 °C": {"prefactor_THz": 64.0, "log10_of_the_rate_per_second": {"r²SCAN": 9.8, "HSE06": 9.6, "DD-PBE0": 9.4, "HISS": 8.5, "HSE06, relaxed": 9.6}, "range_in_decades": 1.3}}}, {"hop": "the vacancy moves", "saddles_on_the_way": 1, "film's_change": {"furthest_move": "O by 2.70 Å", "move_over_0.5_Å": "6 O, 1 Ga and 1 Zn", "bonds_broken": "3 In–O and 4 Zn–O", "bonds_made": "1 In–O and 4 Zn–O"}, "saddle": {"its_unstable_mode_moves_most": "O", "moving_O's_metals": "Ga at 1.79 Å (4 O), Zn at 1.98 Å (4 O), Zn at 1.99 Å (4 O)", "atoms_within_3.5_Å_of_the_moving_O_xyz": "O 0.00 0.00 0.00; Ga 1.07 0.50 -1.35; Zn -1.60 1.00 0.58; Zn 0.75 0.67 1.72; O 1.97 -0.85 1.62; O -2.79 -0.44 0.32; O -0.99 0.80 2.55; O 0.04 0.55 -2.87; O -1.72 2.18 -0.98; Zn -2.09 -1.79 -1.09; O 2.60 -0.52 -1.37; Zn 1.24 -2.60 1.07; O 1.82 2.25 -1.19; Ga 3.31 -0.59 0.33", "imaginary_wavenumber_cm⁻¹": 56}, "end": {"metals_about_the_emptied_site": "InZn2"}, "end_over_the_start_eV": {"r²SCAN": -0.42, "HSE06": -0.36, "DD-PBE0": -0.33, "HISS": -0.18}, "barrier_eV": {"r²SCAN": 0.65, "HSE06": 0.7, "DD-PBE0": 0.73, "HISS": 0.84, "HSE06, relaxed": 0.7}, "barrier's_range_across_methods": {"eV": 0.19, "percent_of_their_mean": 26}, "zero-point_change_eV": -0.04, "rates": {"100 °C": {"prefactor_THz": 28.0, "log10_of_the_rate_per_second": {"r²SCAN": 4.7, "HSE06": 4.0, "DD-PBE0": 3.7, "HISS": 2.1, "HSE06, relaxed": 4.0}, "range_in_decades": 2.5}, "250 °C": {"prefactor_THz": 25.0, "log10_of_the_rate_per_second": {"r²SCAN": 7.1, "HSE06": 6.6, "DD-PBE0": 6.4, "HISS": 5.3, "HSE06, relaxed": 6.6}, "range_in_decades": 1.8}, "400 °C": {"prefactor_THz": 24.0, "log10_of_the_rate_per_second": {"r²SCAN": 8.5, "HSE06": 8.1, "DD-PBE0": 7.9, "HISS": 7.1, "HSE06, relaxed": 8.1}, "range_in_decades": 1.4}}, "notes": ["At the end, relaxing in HSE06 led to another structure, with a move of 0.8 Å, so that has no value."]}, {"hop": "the vacancy moves", "saddles_on_the_way": 2, "film's_change": {"furthest_move": "O by 2.66 Å", "move_over_0.5_Å": "7 O, 5 Zn, 2 Ga and 1 In", "bonds_broken": "2 In–O, 2 Ga–O and 3 Zn–O", "bonds_made": "1 In–O, 2 Ga–O and 5 Zn–O"}, "saddle": {"its_unstable_mode_moves_most": "O", "moving_O's_metals": "Ga at 1.82 Å (4 O), Zn at 1.85 Å (3 O)", "atoms_within_3.5_Å_of_the_moving_O_xyz": "O 0.00 0.00 0.00; Ga 0.44 1.00 -1.45; Zn 0.94 -1.56 0.34; Zn 0.36 2.20 1.28; O -0.10 2.58 -0.59; Zn -1.98 2.03 0.04; O 2.20 0.67 -1.82; Zn -2.32 -0.91 -1.67; O -2.97 0.39 -0.19; O -1.36 1.81 1.98; O 1.25 -2.12 2.11; Zn -2.06 0.10 2.53; O -0.42 1.10 -3.08; O 1.67 -2.65 -1.07", "imaginary_wavenumber_cm⁻¹": 137}, "end": {"metals_about_the_emptied_site": "GaZn3"}, "end_over_the_start_eV": {"r²SCAN": -0.36, "HSE06": -0.27, "DD-PBE0": -0.25, "HISS": -0.13, "HSE06, relaxed": -0.28}, "barrier_eV": {"r²SCAN": 0.75, "HSE06": 0.82, "DD-PBE0": 0.84, "HISS": 0.96, "HSE06, relaxed": 0.81}, "barrier's_range_across_methods": {"eV": 0.21, "percent_of_their_mean": 25}, "zero-point_change_eV": -0.04, "other_saddles_that_slow_it": [{"over_r²SCAN's_highest_eV": {"r²SCAN": -0.14, "HSE06": -0.15, "DD-PBE0": -0.16, "HISS": -0.23}, "imaginary_wavenumber_cm⁻¹": 75, "zero-point_change_eV": -0.02, "prefactor_THz": {"100 °C": 16.0, "250 °C": 16.0, "400 °C": 16.0}}], "rates": {"100 °C": {"prefactor_THz": 67.0, "log10_of_the_rate_per_second": {"r²SCAN": 3.7, "HSE06": 2.8, "DD-PBE0": 2.4, "HISS": 0.9, "HSE06, relaxed": 2.9}, "range_in_decades": 2.8}, "250 °C": {"prefactor_THz": 58.0, "log10_of_the_rate_per_second": {"r²SCAN": 6.5, "HSE06": 5.8, "DD-PBE0": 5.6, "HISS": 4.5, "HSE06, relaxed": 5.9}, "range_in_decades": 2.0}, "400 °C": {"prefactor_THz": 55.0, "log10_of_the_rate_per_second": {"r²SCAN": 8.0, "HSE06": 7.5, "DD-PBE0": 7.3, "HISS": 6.5, "HSE06, relaxed": 7.6}, "range_in_decades": 1.5}}, "notes": ["Its rates count the other saddle given too, while the barrier and the prefactor beside them are those of r²SCAN's highest alone. A height over it is from single points at both saddles, as the search left them, with spin tested only at a narrow gap. Relaxed HSE06 takes HSE06's."]}]}, {"charge": "0", "start": {"vacant_O_site_in_the_perfect_film": {"its_metals_(and_how_many_O_each_has)": "Ga at 1.83 Å (4 O), Zn at 1.94 Å (4 O), Zn at 1.96 Å (4 O)", "Bader_charge_e": -1.3, "electron's_potential_energy_over_the_mean_at_O_eV": 0.04}, "trapped_electrons": {"of_the_highest_filled_level": "Ga with 3 O has 21% (and gains 0.79 e), Zn with 3 O has 16% (and gains 0.36 e)", "closest_of_those_metals": "Ga–Zn at 2.56 Å, against 3.13 in the perfect film"}}, "search": "14 relaxations at neighbouring places, 13 NEBs and 15 saddles", "ionising": "It can give electrons to the conduction band. In r²SCAN the lowest such way found has its top 0.75 eV over the start. That is only an upper bound, and has no rate, since the band lies well over its true edge at this k-point. That way is lower than any hop that was found at this charge, so in r²SCAN it would probably ionise first.", "hops": [{"hop": "the vacancy moves", "saddles_on_the_way": 1, "film's_change": {"furthest_move": "O by 2.62 Å", "move_over_0.5_Å": "3 O, 1 Ga and 1 Zn", "bonds_broken": "2 In–O and 6 Zn–O", "bonds_made": "1 In–O and 3 Zn–O"}, "saddle": {"its_unstable_mode_moves_most": "O", "moving_O's_metals": "Ga at 1.84 Å (3 O), Zn at 1.93 Å (4 O), Zn at 1.95 Å (4 O)", "atoms_within_3.5_Å_of_the_moving_O_xyz": "O 0.00 0.00 0.00; Ga 0.79 -0.66 -1.52; Zn -1.53 1.07 0.49; Zn 0.94 0.86 1.48; O 2.19 -0.66 1.50; O -0.74 0.95 2.47; O -1.44 2.27 -1.09; Zn -1.59 -1.89 -1.53; O 0.26 0.56 -2.89; O 2.67 -0.38 -1.38; Zn 1.58 -2.46 0.86; O -3.25 0.38 0.77; Zn -1.56 -0.66 3.05", "imaginary_wavenumber_cm⁻¹": 72}, "end": {"trapped_electrons": {"of_the_highest_filled_level": "Ga with 3 O has 19% (and gains 0.66 e), Zn with 4 O has 13% (and gains 0.28 e)", "closest_of_those_metals": "Ga–Zn at 2.50 Å, against 3.83 in the perfect film"}, "metals_about_the_emptied_site": "InGaZn2"}, "end_over_the_start_eV": {"r²SCAN": 0.83, "HSE06": 0.97, "DD-PBE0": 1.02, "HISS": 1.12}, "barrier_eV": {"r²SCAN": 1.51, "HSE06": 1.66, "DD-PBE0": 1.71, "HISS": 1.94, "HSE06, relaxed": 1.66}, "barrier's_range_across_methods": {"eV": 0.43, "percent_of_their_mean": 25}, "zero-point_change_eV": -0.06, "rates": {"100 °C": {"prefactor_THz": 240.0, "log10_of_the_rate_per_second": {"HSE06": -8.1, "DD-PBE0": -8.8, "HISS": -11.9, "HSE06, relaxed": -8.0}, "range_in_decades": 3.8}, "250 °C": {"prefactor_THz": 210.0, "log10_of_the_rate_per_second": {"HSE06": -1.7, "DD-PBE0": -2.2, "HISS": -4.4, "HSE06, relaxed": -1.7}, "range_in_decades": 2.7}, "400 °C": {"prefactor_THz": 190.0, "log10_of_the_rate_per_second": {"HSE06": 1.8, "DD-PBE0": 1.5, "HISS": -0.3, "HSE06, relaxed": 1.9}, "range_in_decades": 2.1}}, "notes": ["At the saddle, in r²SCAN, the highest filled level lies over the conduction edge or within 0.3 eV of it, so in a larger cell the band may take its electrons.", "At the end, in r²SCAN, the highest filled level lies over the conduction edge or within 0.3 eV of it, so in a larger cell the band may take its electrons.", "At the end, relaxing in HSE06 led to another structure, with a move of 0.6 Å, so that has no value."]}]}], "note_on_the_runs": "A run of rough relaxations has up to four, with the time of all and the steps of the longest.", "run_times": ["rough r²SCAN relaxations of a search, in our DFT code, 8 runs (155 atoms): 80 to 355 s each on 8 vCPUs (AMD EPYC, Intel Xeon).", "rough r²SCAN bands, with their saddles and descents, in our DFT code, 41 runs (155 atoms): 165 to 1,293 s each on 8 vCPUs (AMD EPYC, Intel Xeon).", "r²SCAN saddle search and single point, in our DFT code, 5 runs (155 atoms): 270 to 450 s each on 8 vCPUs (AMD EPYC).", "single points in HSE06, DD-PBE0, HISS, with the search for lower states, in our DFT code, 8 runs (155 atoms): 36 to 93 s each on one H200.", "HSE06 saddle search and single point, in our DFT code, 4 runs (155 atoms): 26 to 28 s each on one H200.", "r²SCAN relaxation and single point, in our DFT code, 4 runs (155 atoms): 146 to 191 s each on 8 vCPUs (AMD EPYC).", "HSE06 relaxation and single point, in our DFT code, 4 runs (155 atoms): 18 to 31 s each on one H200.", "the whole cell's rough r²SCAN force constants, by finite differences, in our DFT code, 6 runs (155 atoms): 144 to 190 s each on one H200.", "the whole cell's rough r²SCAN force constants, by finite differences, in our DFT code (155 atoms): 148 s on one H100.", "single points in r²SCAN, HSE06, DD-PBE0, HISS, with the search for lower states, in our DFT code, 2 runs (155 atoms): 38 to 53 s each on one H100."]}